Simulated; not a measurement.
{"reaction": "Ru(C2H5)Cp(CO)2 + (CH3)3CNH2 → Ru((CH3)3CNH)Cp(CO)2 + C2H6", "what": "Protolysis in the gas: the (CH3)3CNH of (CH3)3CNH2 takes the place of C2H5 on Ru, and that leaves with its H.", "abbreviations": {"Cp": "cyclopentadienyl, C5H5"}, "about": "One reaction of two uncharged molecules in the gas. The first is a precursor for atomic layer or chemical vapour deposition, a fragment of one or the product of its earlier exchanges, and the other a co-reactant, etchant, by-product or radical that it may meet. Such reactions run where doses overlap, and are only analogues of those on a surface. The reaction was listed by rule, so the same pair may react faster in another way, and its molecules may never have been made. Each is taken as a monomer, though some, such as BH3 and many of Al's, dimerise. Formulas show which atoms are joined, and no multiple bonds.", "method": {"program": "PySCF 2.15.1, in Gaussian basis sets with density fitting. Elements beyond Kr have scalar-relativistic core potentials, and lighter ones no relativity.", "search": "The learned potential OrbMol-v2 searched each molecule's shapes, conformers and spins. It sought the path from random guesses with the bonds half made, and by drawing the free molecules together, and followed each saddle down on both sides. Isomers of one complex are taken to interconvert freely.", "structures": "The lowest few forms of each molecule and the lowest path's saddles were relaxed in ωB97X-D3(BJ), in def2-TZVP with def2-SVP on C and H. So were that path's intermediates, and the reactants' complex and the deepest one where the potential binds them by over 34 kJ/mol, in one whole spin. That functional also gave the harmonic vibrations (by finite differences), the dipoles, the Mayer bond orders and the Hirshfeld charges, whose free atoms are spherical, spin-restricted Hartree–Fock ones.", "energies": "Single points on those structures in def2-TZVPD, with no counterpoise correction. ωB97M-V is the main method, and each molecule has the spin that is lowest in it. Open shells are unrestricted, and so is a singlet saddle, pair's complex or molecule with a partly filled d shell, where ωB97X-D3(BJ) finds that lower. Those states were tested for stability only in that functional, from which the others start. The d⁰ molecules of Cr, Ru and Os were tested too, unless a doubt says otherwise, but are taken as open shells only where all four functionals prefer that by 8 kJ/mol or more, since exact exchange favours it. Other singlet molecules are restricted and untested. r²SCAN has no exact exchange, and usually puts barriers too low. Spin–orbit coupling is left out, but for the levels of free O, OH and halogen atoms, which are from separate first-order PBE0 runs in our DFT code.", "thermal_terms": "Ideal gases at 1 bar, of rigid rotors with unscaled harmonic vibrations, each in one conformer. The entropy of modes under about 100 cm⁻¹ is damped by Grimme's formula. All the methods share these terms."}, "known_errors": ["Against measurements on small molecules, ωB97M-V missed three of our five marks. Its reaction enthalpies are off by 7 kJ/mol on average (8%) in 27 cases with no transition metal, which passed, and by 20 (24%) in 14 with one, which missed. Its 16 rates of abstraction are off threefold on average, which passed. Its 12 other rates are off twentyfold, and their changes between like cases by 106%, which missed. The worst are its only two of transition metals: Ti(NMe2)4 with NH3 is ten million times too slow, for no known reason, and Fe(CO)4 with H2, which changes spin, 20,000 times too fast. Its 20 activation energies are off by 7 kJ/mol (42%), which missed. In that order CCSD(T), which lacks that Ti case, is off by 6%, 16%, elevenfold, eightfold and 21%. Four more cases have no calculated rate. Nearly all the rates are of silanes and germanes, and none is of Mo, W, Ru, Rh or Ir, nor of an exchange between centres, a silylation, an addition to an oxo or a transfer of O.", "In 47 random cases with a rate, most of them small, a separate search from other random starts gave one over ten times higher in 1 (2%), by 300,000 times, and over ten times lower in 2.", "DFT refines only the potential's lowest saddle for a stage, unless that fails. "], "molecules": {"Ru(C2H5)Cp(CO)2": {"spin": "singlet", "reacting_bonds": ["Ru–C 2.13 Å, order 0.91"], "charges_e": ["Ru +0.33"], "dipole_D": 2.94, "symmetry_number": 1}, "(CH3)3CNH2": {"spin": "singlet", "reacting_bonds": ["H–N 1.02 Å, order 0.99"], "dipole_D": 1.29, "symmetry_number": 1}, "Ru((CH3)3CNH)Cp(CO)2": {"spin": "singlet", "reacting_bonds": ["Ru–N 2.07 Å, order 0.85"], "charges_e": ["Ru +0.38"], "dipole_D": 2.74, "symmetry_number": 1}, "C2H6": {"spin": "singlet", "reacting_bonds": ["H–C 1.10 Å, order 0.98"], "dipole_D": 0.0, "symmetry_number": 6}}, "reaction_enthalpy_at_298_K_kJ_mol": {"ωB97M-V": 26.2, "PW6B95-D3(BJ)": 21.1, "PBE0-D3(BJ)": 26.5, "r²SCAN-D4": 17.9, "range": "8.6 kJ/mol, 38% of their mean size", "signs": "agree"}, "of_which_zero_point_kJ_mol": -3.5, "reaction_entropy_at_298_K_J_mol_K": -26.9, "ωB97M-V_reaction_free_energy_at_1_bar_kJ_mol": {"100 °C": 36.6, "200 °C": 40.0, "300 °C": 43.4, "400 °C": 46.9}, "run_times": ["search over shapes, conformers and spins, with the learned potential OrbMol-v2, 3 runs (8 to 22 atoms): 12 to 219 s each on 4 vCPUs (AMD EPYC).", "ωB97X-D3(BJ) relaxations and vibrations, and single points in four functionals, in PySCF (22 atoms): 4,046 s on 8 vCPUs (AMD EPYC).", "ωB97X-D3(BJ) relaxations and vibrations, and single points in four functionals, in PySCF, 2 runs (8 to 16 atoms): 34 to 340 s each on 4 vCPUs (AMD EPYC).", "search over shapes, conformers and spins, with the learned potential OrbMol-v2 (30 atoms): 256 s on 16 vCPUs (AMD EPYC).", "ωB97X-D3(BJ) relaxations and vibrations, and single points in four functionals, in PySCF (30 atoms): 8,319 s on 16 vCPUs (AMD EPYC).", "search for a reaction's path, with the learned potential OrbMol-v2, 3 runs (38 atoms): 3,375 to 3,856 s each on 16 vCPUs (AMD EPYC).", "ωB97X-D3(BJ) saddle search and vibrations, and single points in four functionals, in PySCF (38 atoms): 13,115 s on 16 vCPUs (AMD EPYC)."]}